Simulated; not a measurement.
{"formula": "Y4GeSi3", "space_group": "Pmm2", "property": "orbital make-up of the electronic states", "method": {"name": "r²SCAN, with Löwdin's projections of the states", "program": "our DFT code", "known_error": "In our tests on 61 crystals, our DFT code and VASP agreed within 0.05 eV on a centre and 1 point on a share nine times in ten, but another choice of orbitals often changes a share by 10 to 60% of itself, and typically moves a centre by 0.1 eV, or by 0.3 for an early metal's d and 0.7 for a metal's p."}, "notes": ["Our DFT code projects the states on free atoms' orbitals, made orthogonal by Löwdin's method, and our own script averages over energy, so counts and shares are approximate.", "A shell's centre is the mean energy of the middle 80% of its filled states, over all its element's atoms, and its marks are the means around their 10% and 90% points. Its count includes its share of the bonds, so a formally empty shell has one too.", "Energies are from the Fermi level, and states are counted down to −17 eV. A shell may have gaps between its marks, so its centre is a mean and needn't be a level. Weight in a distant band can pull a mark far out, and the centre too.", "Densities of states are of both spins, and are converged to about 5%, except beside narrow peaks and in dips. Those at the Fermi level are averaged over about 0.1 eV, so beside a steep edge they take in its tail.", "The rest of the states lies in shells that aren't named, such as most elements' outer s, or in no orbital, as between the atoms. Most metals' empty p shells aren't projected on, so their neighbours' counts and shares take in part of that weight.", "The d shell of Y is wide enough to take in part of the neighbours' states, so its weight in the filled states and at the Fermi level can be too high."], "structure": {"cell": {"a": 3.865, "b": 4.291, "c": 10.597}, "sites": [["Y", "1a", 0, 0, 0], ["Y", "1b", 0, 0.5, 0.497], ["Y", "1c", 0.5, 0, 0.2782], ["Y", "1d", 0.5, 0.5, 0.7791], ["Ge", "1a", 0, 0, 0.718], ["Si", "1b", 0, 0.5, 0.2137], ["Si", "1c", 0.5, 0, 0.558], ["Si", "1d", 0.5, 0.5, 0.0622]], "relaxed_in": "r²SCAN", "starting_structure": "a guess, made by putting other elements into another crystal's structure, and relaxing or resizing it with learned potentials"}, "values": {"filled_shells": {"Y 4d": {"electrons_per_atom": 2.2, "centre_eV": -2.13, "lower_mark_eV": -6.9, "upper_mark_eV": -0.3}, "Ge 4s": {"electrons_per_atom": 1.3, "centre_eV": -9.02, "lower_mark_eV": -10.8, "upper_mark_eV": -5.5}, "Ge 4p": {"electrons_per_atom": 3.0, "centre_eV": -3.01, "lower_mark_eV": -6.2, "upper_mark_eV": -1.3}, "Si 3p": {"electrons_per_atom": 2.9, "centre_eV": -2.98, "lower_mark_eV": -6.3, "upper_mark_eV": -1.3}}, "states_at_the_fermi_level_per_eV_per_atom": 0.46, "mean_states_per_eV_per_atom_in_ranges_from_the_fermi_level": {"−1.5 to 0 eV": 0.44, "−0.3 to 0 eV": 0.5, "0 to 0.3 eV": 0.47, "0 to 1.5 eV": 0.45}, "shares_at_the_fermi_level_percent": {"Y 4d": 76, "Si 3p": 13, "Ge 4p": 4, "the rest": 7}, "states_at_the_fermi_level_per_eV_per_atom_of_its_element": {"Y 4d": 0.7, "Ge 4s": 0.005, "Ge 4p": 0.16, "Si 3p": 0.16}}, "ground_state": {"method": "r²SCAN", "program": "our DFT code", "energy_above_hull_meV_per_atom": 5, "magnetic_order": "none"}, "notes_on_the_results": {"notes": ["Within 1.5 eV of the Fermi level the density of states, per eV and atom and averaged over about 0.1 eV, is highest (0.60) at −0.65 eV. Within 1.5 eV of the Fermi level it is lowest (0.21) at −1.40 eV."]}, "run_times": {"this_property": ["Our DFT code, r²SCAN single point with density of states (8 atoms, 288 k-points, 1,785-point k-mesh for the density of states): 28 s on 16 vCPUs (AMD EPYC)."]}}